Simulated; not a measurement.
{"material": "Im-3m Ir₃Ge₇(110) on F-43m AlSb(110)", "family": "metals on semiconductors and insulators", "design": {"substrate": "AlSb", "film": "Ir3Ge7", "fit": 1}, "method": "One abrupt interface between two stoichiometric slabs in vacuum, at 0 K, with the film strained to the substrate. Indices are on the axes of each space group's standard setting. Each crystal was relaxed beforehand in r²SCAN+rVV10 in VASP. The learned potential PET-MAD ranked its faces and endings, and with D3 chose the arrangement, and but for magnetic metals and some other magnets set the film's thinning and inner displacements and each slab's far face, which DFT holds as they are. r²SCAN+rVV10 in our DFT code (PAW, 480 eV, dipole correction) relaxed up to 6 Å on each side of the interface, and the same atoms of each slab alone, for up to three pairs of endings. The values are those of the pair with the highest work of separation less the cost of its two cuts, which is the potential's less what the bare slabs gain in DFT. Band edges are those of the unstrained bulk crystals in HSE06, plus any spin–orbit shift from r²SCAN in VASP, lined up by the atoms' potentials in each slab's middle, and followed to the interface along any field there.", "check_against_measurements": {"summary": "The barriers were compared with published measurements on 249 pairs, whatever face was measured and with a pair's two barriers related by its measured gap, and were 0.45 eV off for electrons and 0.53 for holes (root mean square), with the largest misses on wide gaps. Their differences between two substrates under one metal beat predicting none, though for electrons only narrowly without the gaps of over 5 eV, but those between two metals on one substrate didn't: they were 0.44 eV off against 0.38, though 70% of those measured at 0.2 eV or more had the right sign. The works were compared with those of 62 pairs, mostly from liquid drops on ceramics or glass and then raised by 28% (the median by which the solid metals' calculated surface energies exceed their liquids' measured surface tensions), and were 0.76 J/m² too high on average, most of all on nitrides, SiC and diamond, and their differences were worse than predicting none (1.04 against 0.54 J/m²). The dipole is unchecked. Where two metals' barriers were calculated to differ by 0.65 eV or more, the measured difference was typically a third of that, so a ranking of metals is the calculation's, and may not hold in real contacts. The 25 electron barriers that were calculated at 0.6 eV or less, with 1.5 eV or more for holes, were 0.5 eV too low on average. About a fifth of the library was added after this comparison: most of its magnets, ordered alloys and semimetals, every crystal of over 24 atoms, and those with Pr, Nd or a noble gas. Eleven electron barriers with those metals, seven of them Cr's, were then 0.77 eV off, or 0.43 without Cr on BN, which was 2.2 eV too low. Three more were stopped unfinished.", "properties": {"electron barrier": {"bar": "missed, with an error in a change of substrate of 0.63 eV, against a bar of 0.40 and 1.31 for predicting no change", "least_change_taken_as_resolved": "0.65 eV"}, "hole barrier": {"bar": "missed, with an error in a change of substrate of 0.80 eV, against a bar of 0.40 and 1.71 for predicting no change", "least_change_taken_as_resolved": "0.8 eV"}}, "failed": {"a barrier's change between two metals on one substrate": "an error of 0.44 eV, against a bar of 0.40 and 0.38 for predicting no change", "work of separation": "an error in a change of 1.04 J/m², against a bar of 0.45 and 0.54 for predicting no change"}}, "known_limit": "Against measurements of liquid metals on crystals with a gap, this method's works of separation did worse than predicting no change. They are those of ideal, clean faces, and can be many times the measured ones, above all on diamond, SiC and nitrides. Our DFT code often warns that a k-mesh, which is shifted off Γ, lacks the crystal's symmetry. For 107 bulk crystals with that warning, the HSE06 gaps were within 0.1 eV of VASP's. Its effect on the slabs is untested.", "warnings": ["Nothing tests how far the two crystals would react in time, or whether this interface could be grown. Other faces, endings or oxygen contents can give very different values."], "substrate": {"formula": "AlSb", "space_group": "F-43m", "lattice_lengths_A": [6.165, 6.165, 6.165], "face": "(110)", "cells_in_the_ending": 1, "outer_planes_before_relaxing": "AlSb, AlSb at 2.2 Å", "on_the_relaxed_bare_face": "each element's outermost atom lies at a depth of 0.0 Å for Sb and 0.8 Å for Al", "hse06_gap_eV": 1.55, "r2scan_rvv10_gap_without_spin_orbit_coupling_eV": 1.45, "spin_orbit_coupling_included": true, "bare_ionisation_energy_eV": 5.07, "bare_electron_affinity_eV": 3.51}, "film": {"formula": "Ir3Ge7", "space_group": "Im-3m", "lattice_lengths_A": [8.674, 8.674, 8.674], "face": "(110)", "cells_in_the_ending": 1, "outer_planes_before_relaxing": "Ir₂Ge₂, Ge₂ at 1.0 Å, Ir₂Ge₂ at 2.0 Å, Ge₂ at 2.5 Å", "on_the_relaxed_bare_face": "each element's outermost atom lies at a depth of 0.0 Å for Ge and 0.3 Å for Ir", "note": "The lattice lengths are the unstrained crystal's, and the bare levels the strained film's.", "bare_work_function_eV": 4.79}, "fit": "1 cell of Ir₃Ge₇(110) on 2 of AlSb(110), with [1-11] along [1-1-2], in 53.8 Å² and 84 atoms; the film is strained by +0.5% and +0.5% in the plane and −0.2% along its normal", "values": {"electron_barrier_eV": 1.15, "hole_barrier_eV": 0.4, "work_of_separation_J_per_m2": 1.57, "shortest_distance_across_A": 2.42, "interface_dipole_eV": 0.13}, "standard_errors": {}, "definitions": {"electron_barrier_eV": "The substrate's conduction edge less the Fermi level.", "hole_barrier_eV": "The Fermi level less the substrate's valence edge.", "work_of_separation_J_per_m2": "The energy to part the interface into two relaxed slabs, with the film still strained.", "shortest_distance_across_A": "The shortest distance between an atom of the substrate and one of the film.", "interface_dipole_eV": "How far joining raises the film's levels against the substrate's, from where a common vacuum level puts them."}, "search": ["the learned potential PET-MAD, with D3's dispersion, relaxed 30 placings of 3 pairs of endings, and has a work of separation of 1.62 J/m² for this one", "AlSb ends, before relaxing and in one cell of its face, in AlSb, AlSb at 2.2 Å", "Ir₃Ge₇ ends, before relaxing and in one cell of its face, in Ir₂Ge₂, Ge₂ at 1.0 Å, Ir₂Ge₂ at 2.0 Å, Ge₂ at 2.5 Å"], "other_endings": ["in the same DFT with Ir₃Ge₇ ending in Ge, Ir₂Ge₂ at 1.0 Å, Ge₂ at 1.5 Å (the cut goes through a plane of Ge₂, and leaves it partly filled, with Ge), which ranks 0.32 J/m² behind: electron barrier 0.78 eV, hole barrier 0.77 eV, dipole +0.28 eV and work of separation 1.16 J/m², with a bare work function of 4.58 eV for Ir₃Ge₇ and Ir–Al nearest across (its joined cell's furthest atom, of Al, moved 0.69 Å)", "in the same DFT with Ir₃Ge₇ ending in Ge₂, Ir₂Ge₄ at 1.5 Å, which ranks 0.48 J/m² behind: electron barrier 1.08 eV, hole barrier 0.48 eV, dipole −0.01 eV and work of separation 0.96 J/m², with a bare work function of 4.58 eV for Ir₃Ge₇ and Ir–Al nearest across (its joined cell's furthest atom, of Sb, moved 1.07 Å)"], "bonding": "shortest distance across 2.42 Å (Ir–Al, the film's atom first); contacts within 1.17 times their covalent radii and 0.7 Å of both atoms' shortest: Ir–Al 3.7 per nm² at 2.42–2.45 Å, Ge–Sb 3.7 per nm² at 2.63–2.71 Å, Ir–Sb 1.9 per nm² at 2.78 Å", "structure": {"cell_A": [[4.359, 6.165, 0.0], [-4.359, 6.165, 0.0], [0.0, 0.0, 50.4]], "symbols": "Al Sb Al Sb Al Sb Al Sb Al Sb Al Sb Al Sb Al Sb Al Sb Al Sb Al Sb Al Sb Al Sb Al Sb Al Sb Al Sb Al Sb Al Sb Al Sb Al Sb Al Sb Al Sb Ge Ge Ir Ir Ge Ge Ge Ge Ge Ge Ge Ge Ir Ir Ge Ge Ir Ir Ge Ge Ge Ge Ir Ir Ge Ge Ge Ge Ge Ge Ge Ge Ir Ir Ge Ge Ir Ir Ge Ge", "substrate_atoms": 44, "positions_from_the_learned_potential_A": [[-0.01, 0.49, 8.11], [-2.18, 7.9, 7.3], [-2.18, 9.22, 9.62], [0.0, 4.61, 9.76], [-0.0, 0.02, 11.92], [-2.18, 7.74, 11.88], [-2.18, 9.25, 14.08], [0.0, 4.62, 14.08], [-0.0, 0.0, 16.26], [-2.18, 7.71, 16.26], [2.18, 3.08, 18.44], [-0.0, 4.62, 18.44], [0.0, 0.0, 20.62], [-2.18, 7.71, 20.62], [2.18, 3.08, 22.8], [0.0, 4.62, 22.8], [-4.33, 6.16, 24.96], [-2.19, 7.75, 24.97], [2.17, 3.26, 27.05], [-0.1, 4.63, 27.19], [-4.0, 5.86, 29.51], [-2.28, 7.96, 29.19], [-0.01, 6.65, 8.11], [2.18, 7.9, 7.3], [2.18, 9.22, 9.62], [0.0, 10.77, 9.76], [-0.0, 6.19, 11.92], [2.18, 7.74, 11.88], [2.18, 9.25, 14.08], [0.0, 10.79, 14.08], [-0.0, 6.17, 16.26], [2.18, 7.71, 16.26], [-2.18, 3.08, 18.44], [-0.0, 10.79, 18.44], [-0.0, 6.17, 20.62], [2.18, 7.71, 20.62], [2.18, 9.25, 22.8], [-0.0, 10.79, 22.8], [-0.05, 6.16, 24.99], [2.18, 7.65, 24.96], [2.14, 9.15, 27.15], [0.08, 10.8, 27.14], [-0.24, 6.28, 29.29], [2.41, 7.32, 29.2], [0.82, 3.97, 43.09], [0.82, 1.18, 43.1], [-2.1, 8.72, 41.39], [-0.62, 2.56, 41.38], [-0.57, 10.7, 41.64], [2.23, 6.73, 41.64], [-0.58, 6.74, 41.64], [-2.13, 4.54, 41.64], [-3.54, 7.13, 40.07], [0.82, 4.14, 40.07], [-0.6, 8.72, 39.46], [2.25, 8.72, 39.46], [0.82, 6.65, 39.39], [0.82, 10.8, 39.39], [-1.36, 5.64, 38.58], [3.0, 5.64, 38.58], [0.82, 4.65, 37.48], [-3.53, 6.63, 37.48], [-2.08, 8.72, 37.45], [-0.63, 2.56, 37.45], [0.82, 10.27, 36.93], [0.82, 7.18, 36.93], [2.23, 8.73, 35.43], [-0.58, 8.73, 35.43], [-0.64, 4.62, 35.39], [-2.07, 6.68, 35.4], [3.71, 6.67, 35.41], [2.27, 4.61, 35.39], [0.82, 7.24, 33.88], [0.82, 10.25, 33.94], [-0.53, 2.56, 33.27], [-2.16, 8.73, 33.27], [-3.54, 6.61, 33.43], [0.81, 4.73, 33.4], [2.97, 5.63, 32.21], [-1.36, 5.64, 32.13], [0.76, 10.76, 31.54], [0.83, 6.76, 31.44], [2.24, 8.87, 31.33], [-0.67, 8.78, 31.22]], "relaxed_positions_A": [[-0.01, 0.49, 8.11], [-2.18, 7.9, 7.3], [-2.18, 9.22, 9.62], [0.0, 4.61, 9.76], [-0.0, 0.02, 11.92], [-2.18, 7.74, 11.88], [-2.18, 9.25, 14.08], [0.0, 4.62, 14.08], [0.0, 0.0, 16.26], [-2.18, 7.71, 16.26], [2.18, 3.08, 18.44], [0.0, 4.62, 18.44], [0.0, 0.0, 20.62], [-2.18, 7.71, 20.62], [2.18, 3.08, 22.8], [0.0, 4.62, 22.8], [-4.31, 6.16, 24.98], [-2.17, 7.74, 24.96], [2.2, 3.23, 27.05], [-0.07, 4.61, 27.18], [-4.03, 5.88, 29.54], [-2.27, 7.92, 29.19], [-0.01, 6.65, 8.11], [2.18, 7.9, 7.3], [2.18, 9.22, 9.62], [0.0, 10.77, 9.76], [-0.0, 6.19, 11.92], [2.18, 7.74, 11.88], [2.18, 9.25, 14.08], [0.0, 10.79, 14.08], [0.0, 6.17, 16.26], [2.18, 7.71, 16.26], [-2.18, 3.08, 18.44], [0.0, 10.79, 18.44], [0.0, 6.17, 20.62], [2.18, 7.71, 20.62], [2.18, 9.25, 22.8], [0.0, 10.79, 22.8], [-0.03, 6.15, 24.99], [2.19, 7.65, 24.96], [2.15, 9.14, 27.16], [0.09, 10.8, 27.16], [-0.23, 6.23, 29.31], [2.39, 7.33, 29.22], [0.82, 3.98, 43.06], [0.81, 1.2, 43.07], [-2.1, 8.74, 41.36], [-0.62, 2.57, 41.36], [-0.58, 10.71, 41.61], [2.23, 6.74, 41.61], [-0.59, 6.75, 41.61], [-2.13, 4.55, 41.61], [-3.54, 7.15, 40.04], [0.81, 4.16, 40.04], [-0.61, 8.74, 39.43], [2.24, 8.73, 39.43], [0.82, 6.66, 39.37], [0.82, 10.81, 39.36], [-1.36, 5.65, 38.55], [3.0, 5.65, 38.55], [0.82, 4.66, 37.45], [-3.53, 6.64, 37.45], [-2.09, 8.74, 37.42], [-0.64, 2.57, 37.42], [0.82, 10.28, 36.9], [0.82, 7.2, 36.9], [2.24, 8.74, 35.39], [-0.6, 8.74, 35.39], [-0.64, 4.62, 35.37], [-2.09, 6.7, 35.38], [3.72, 6.7, 35.38], [2.26, 4.62, 35.37], [0.8, 7.27, 33.88], [0.81, 10.24, 33.96], [-0.54, 2.57, 33.33], [-2.17, 8.74, 33.32], [-3.54, 6.61, 33.38], [0.8, 4.74, 33.35], [2.95, 5.63, 32.18], [-1.35, 5.63, 32.13], [0.73, 10.76, 31.55], [0.83, 6.78, 31.46], [2.23, 8.89, 31.34], [-0.7, 8.77, 31.22]], "largest_force_eV_per_A": 0.025}, "run_times": ["structure search with the learned potential PET-MAD and D3 (84 atoms): 257 s on 16 vCPUs (AMD EPYC).", "r²SCAN+rVV10 potentials and edges of a bulk crystal in our DFT code (2 atoms): 8 s on 16 vCPUs (AMD EPYC).", "HSE06 band edges of a bulk crystal in our DFT code (2 atoms): 15 s on 16 vCPUs (AMD EPYC).", "r²SCAN+rVV10 relaxation of a slab in our DFT code, 7 runs (40 to 84 atoms): 23 to 255 s each on 16 vCPUs (AMD EPYC).", "r²SCAN+rVV10 single point of a slab in our DFT code, 7 runs (40 to 84 atoms): 51 to 373 s each on 16 vCPUs (AMD EPYC, Intel Xeon)."]}